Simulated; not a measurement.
{"material": "Pm-3m NiAl(110) on P3₁21 BaZnO₂(01-12)", "family": "metals on semiconductors and insulators", "design": {"substrate": "BaZnO2", "film": "NiAl", "fit": 1}, "method": "One abrupt interface between two stoichiometric slabs in vacuum, at 0 K, with the film strained to the substrate. Indices are on the axes of each space group's standard setting. Each crystal was relaxed beforehand in r²SCAN+rVV10 in VASP. The learned potential PET-MAD ranked its faces and endings, and with D3 chose the arrangement, and but for magnetic metals and some other magnets set the film's thinning and inner displacements and each slab's far face, which DFT holds as they are. r²SCAN+rVV10 in our DFT code (PAW, 480 eV, dipole correction) relaxed up to 6 Å on each side of the interface, and the same atoms of each slab alone, for up to three pairs of endings. The values are those of the pair with the highest work of separation less the cost of its two cuts, which is the potential's less what the bare slabs gain in DFT. Band edges are those of the unstrained bulk crystals in HSE06, plus any spin–orbit shift from r²SCAN in VASP, lined up by the atoms' potentials in each slab's middle, and followed to the interface along any field there.", "check_against_measurements": {"summary": "The barriers were compared with published measurements on 249 pairs, whatever face was measured and with a pair's two barriers related by its measured gap, and were 0.45 eV off for electrons and 0.53 for holes (root mean square), with the largest misses on wide gaps. Their differences between two substrates under one metal beat predicting none, though for electrons only narrowly without the gaps of over 5 eV, but those between two metals on one substrate didn't: they were 0.44 eV off against 0.38, though 70% of those measured at 0.2 eV or more had the right sign. The works were compared with those of 62 pairs, mostly from liquid drops on ceramics or glass and then raised by 28% (the median by which the solid metals' calculated surface energies exceed their liquids' measured surface tensions), and were 0.76 J/m² too high on average, most of all on nitrides, SiC and diamond, and their differences were worse than predicting none (1.04 against 0.54 J/m²). The dipole is unchecked. Where two metals' barriers were calculated to differ by 0.65 eV or more, the measured difference was typically a third of that, so a ranking of metals is the calculation's, and may not hold in real contacts. The 25 electron barriers that were calculated at 0.6 eV or less, with 1.5 eV or more for holes, were 0.5 eV too low on average. About a fifth of the library was added after this comparison: most of its magnets, ordered alloys and semimetals, every crystal of over 24 atoms, and those with Pr, Nd or a noble gas. Eleven electron barriers with those metals, seven of them Cr's, were then 0.77 eV off, or 0.43 without Cr on BN, which was 2.2 eV too low. Three more were stopped unfinished.", "properties": {"electron barrier": {"bar": "missed, with an error in a change of substrate of 0.63 eV, against a bar of 0.40 and 1.31 for predicting no change", "least_change_taken_as_resolved": "0.65 eV"}, "hole barrier": {"bar": "missed, with an error in a change of substrate of 0.80 eV, against a bar of 0.40 and 1.71 for predicting no change", "least_change_taken_as_resolved": "0.8 eV"}}, "failed": {"a barrier's change between two metals on one substrate": "an error of 0.44 eV, against a bar of 0.40 and 0.38 for predicting no change", "work of separation": "an error in a change of 1.04 J/m², against a bar of 0.45 and 0.54 for predicting no change"}}, "known_limit": "Against measurements of liquid metals on crystals with a gap, this method's works of separation did worse than predicting no change. They are those of ideal, clean faces, and can be many times the measured ones, above all on diamond, SiC and nitrides.", "warnings": ["Nothing tests how far the two crystals would react in time, or whether this interface could be grown. Other faces, endings or oxygen contents can give very different values."], "caution": "Some of these results are doubtful; see the notes after them.", "substrate": {"formula": "BaZnO2", "space_group": "P3_121", "lattice_lengths_A": [5.863, 5.863, 6.701], "face": "(01-12)", "cells_in_the_ending": 1, "outer_planes_before_relaxing": "O, O at 0.3 Å, Ba₃Zn₂O at 1.2 Å, ZnO at 1.5 Å (the cut goes through a plane of O₂, and leaves it partly filled, with O)", "on_the_relaxed_bare_face": "each element's outermost atom lies at a depth of 0.0 Å for O, 0.8 Å for Ba and 1.1 Å for Zn", "hse06_gap_eV": 3.98, "r2scan_rvv10_gap_without_spin_orbit_coupling_eV": 2.82, "spin_orbit_coupling_included": true, "bare_ionisation_energy_eV": 5.97, "bare_electron_affinity_eV": 1.99}, "film": {"formula": "NiAl", "space_group": "Pm-3m", "lattice_lengths_A": [2.857, 2.857, 2.857], "face": "(110)", "cells_in_the_ending": 1, "outer_planes_before_relaxing": "NiAl, NiAl at 2.0 Å", "on_the_relaxed_bare_face": "each element's outermost atom lies at a depth of 0.0 Å for Al and 0.2 Å for Ni", "note": "The lattice lengths are the unstrained crystal's, and the bare levels the strained film's.", "bare_work_function_eV": 4.93}, "fit": "6 cells of NiAl(110) on 1 of BaZnO₂(01-12), with [001] along [2-1-10], in 71.3 Å² and 156 atoms; the film is strained by +2.6% and +0.4% in the plane and −1.0% along its normal", "values": {"electron_barrier_eV": 0.85, "hole_barrier_eV": 3.13, "work_of_separation_J_per_m2": 1.49, "shortest_distance_across_A": 1.81, "interface_dipole_eV": 2.09}, "standard_errors": {}, "definitions": {"electron_barrier_eV": "The substrate's conduction edge less the Fermi level.", "hole_barrier_eV": "The Fermi level less the substrate's valence edge.", "work_of_separation_J_per_m2": "The energy to part the interface into two relaxed slabs, with the film still strained.", "shortest_distance_across_A": "The shortest distance between an atom of the substrate and one of the film.", "interface_dipole_eV": "How far joining raises the film's levels against the substrate's, from where a common vacuum level puts them."}, "search": ["the learned potential PET-MAD, with D3's dispersion, relaxed 32 placings, and has a work of separation of 1.53 J/m² for this one", "BaZnO₂ ends, before relaxing and in one cell of its face, in O, O at 0.3 Å, Ba₃Zn₂O at 1.2 Å, ZnO at 1.5 Å (the cut goes through a plane of O₂, and leaves it partly filled, with O)", "NiAl ends, before relaxing and in one cell of its face, in NiAl, NiAl at 2.0 Å"], "other_endings": [], "bonding": "shortest distance across 1.81 Å (Al–O, the film's atom first); contacts within 1.17 times their covalent radii and 0.7 Å of both atoms' shortest: Al–O 4.2 per nm² at 1.81–1.86 Å, Ni–O 4.2 per nm² at 2.08–2.15 Å, Ni–Zn 5.6 per nm² at 2.39–2.71 Å, Al–Zn 2.8 per nm² at 2.71–2.74 Å, Al–Ba 2.8 per nm² at 3.16–3.18 Å", "structure": {"cell_A": [[5.863, 0.0, 0.0], [0.0, 12.166, 0.0], [0.0, 0.0, 44.8]], "symbols": "O O Zn O Ba Ba Zn Ba O Zn O O O O Zn O Ba Ba Zn Ba O Zn O O O O Zn O Ba Ba Zn Ba O Zn O O O O Zn O Ba Ba Zn Ba O Zn O O O O Zn O Ba Ba Zn Ba O Zn O O O O Zn O Ba Ba Zn Ba O Zn O O O O Zn O Ba Ba Zn Ba O Zn O O Ni Al Ni Al Ni Al Ni Al Ni Al Ni Al Ni Al Ni Al Ni Al Ni Al Ni Al Ni Al Ni Al Ni Al Ni Al Ni Al Ni Al Ni Al Ni Al Ni Al Ni Al Ni Al Ni Al Ni Al Ni Al Ni Al Ni Al Ni Al Ni Al Ni Al Ni Al Ni Al Ni Al Ni Al Ni Al Ni Al", "substrate_atoms": 84, "positions_from_the_learned_potential_A": [[5.49, 4.65, 7.09], [2.18, 8.6, 7.41], [3.78, 8.88, 8.17], [4.27, 2.1, 8.18], [0.95, 2.71, 7.88], [0.94, 6.5, 7.99], [3.62, 0.43, 8.4], [0.9, 10.53, 8.22], [4.14, 10.84, 8.37], [4.16, 4.15, 8.26], [2.49, 4.56, 9.08], [5.13, 8.23, 9.26], [1.94, 0.64, 9.46], [5.36, 4.19, 10.1], [1.23, 4.69, 10.65], [1.28, 10.14, 10.79], [3.9, 10.46, 11.02], [3.81, 2.37, 10.9], [0.51, 8.39, 10.86], [3.97, 6.27, 10.89], [1.33, 6.69, 11.0], [1.19, 12.14, 11.09], [5.35, 0.36, 11.86], [2.12, 3.97, 12.2], [5.04, 8.65, 12.39], [2.42, 0.03, 12.73], [4.15, 0.46, 13.45], [4.26, 5.89, 13.54], [1.01, 6.25, 13.64], [0.9, 10.25, 13.68], [3.43, 4.17, 13.68], [1.01, 2.09, 13.71], [4.26, 2.44, 13.81], [4.15, 7.88, 13.9], [2.42, 8.31, 14.63], [5.04, 11.86, 14.96], [2.11, 4.41, 15.19], [5.35, 7.96, 15.52], [1.22, 8.39, 16.25], [1.33, 1.66, 16.34], [3.94, 2.01, 16.44], [3.84, 6.01, 16.47], [0.5, 12.1, 16.47], [3.94, 10.02, 16.51], [1.33, 10.37, 16.61], [1.22, 3.64, 16.7], [5.35, 4.07, 17.42], [2.11, 7.62, 17.76], [5.04, 0.17, 17.99], [2.42, 3.72, 18.32], [4.15, 4.15, 19.04], [4.26, 9.59, 19.14], [1.01, 9.94, 19.24], [0.9, 1.78, 19.27], [3.43, 7.86, 19.27], [1.01, 5.78, 19.31], [4.26, 6.14, 19.4], [4.15, 11.57, 19.5], [2.42, 12.0, 20.22], [5.04, 3.38, 20.55], [2.14, 8.07, 20.82], [5.31, 11.67, 21.1], [1.19, 12.01, 21.75], [1.3, 5.32, 22.02], [3.99, 5.76, 22.06], [3.84, 9.74, 22.13], [0.45, 3.6, 22.1], [3.92, 1.56, 22.07], [1.29, 1.88, 22.15], [1.22, 7.32, 22.31], [5.43, 7.82, 23.17], [1.92, 11.15, 23.27], [5.06, 3.83, 23.72], [2.54, 7.36, 23.86], [4.15, 7.78, 24.82], [4.23, 1.18, 24.61], [1.19, 1.1, 24.59], [1.1, 5.28, 24.81], [4.18, 11.91, 25.84], [1.13, 9.35, 24.79], [4.3, 9.7, 25.44], [4.42, 3.06, 25.4], [1.48, 2.94, 26.48], [5.15, 6.74, 26.1], [2.94, 9.83, 37.57], [4.41, 11.86, 37.71], [2.94, 11.85, 35.63], [4.41, 9.82, 35.68], [2.94, 9.82, 33.68], [4.41, 11.85, 33.67], [2.94, 11.84, 31.7], [4.41, 9.81, 31.71], [3.01, 9.82, 29.73], [4.41, 11.84, 29.73], [2.91, 11.83, 27.86], [4.35, 9.77, 27.29], [2.94, 5.77, 37.57], [4.41, 7.8, 37.71], [2.94, 7.8, 35.63], [4.41, 5.77, 35.68], [2.94, 5.77, 33.68], [4.41, 7.8, 33.67], [2.95, 7.8, 31.68], [4.42, 5.76, 31.71], [3.03, 5.75, 29.74], [4.42, 7.77, 29.65], [2.84, 7.81, 27.84], [4.44, 5.77, 27.45], [2.94, 1.72, 37.57], [4.41, 3.74, 37.71], [2.94, 3.74, 35.63], [4.41, 1.71, 35.68], [2.94, 1.71, 33.68], [4.41, 3.74, 33.67], [2.95, 3.74, 31.66], [4.41, 1.72, 31.69], [2.92, 1.7, 29.71], [4.4, 3.72, 29.63], [3.08, 3.76, 27.52], [4.41, 1.65, 27.75], [0.01, 9.83, 37.57], [1.48, 11.86, 37.71], [0.01, 11.85, 35.63], [1.48, 9.82, 35.68], [0.01, 9.82, 33.68], [1.48, 11.85, 33.67], [0.01, 11.85, 31.71], [1.47, 9.81, 31.68], [5.78, 9.79, 29.69], [1.45, 11.83, 29.76], [5.85, 11.82, 27.79], [1.48, 9.85, 27.88], [0.01, 5.77, 37.57], [1.48, 7.8, 37.71], [0.01, 7.8, 35.63], [1.48, 5.77, 35.68], [0.01, 5.77, 33.68], [1.48, 7.8, 33.67], [0.0, 7.79, 31.69], [1.48, 5.76, 31.67], [5.82, 5.72, 29.67], [1.45, 7.79, 29.74], [0.07, 7.8, 27.76], [1.56, 5.79, 27.91], [0.01, 1.72, 37.57], [1.48, 3.74, 37.71], [0.01, 3.74, 35.63], [1.48, 1.71, 35.68], [0.01, 1.71, 33.68], [1.48, 3.74, 33.67], [0.01, 3.74, 31.66], [1.48, 1.72, 31.7], [0.03, 1.71, 29.71], [1.49, 3.72, 29.66], [5.8, 3.73, 27.66], [1.48, 1.64, 27.74]], "relaxed_positions_A": [[5.49, 4.65, 7.09], [2.18, 8.6, 7.41], [3.78, 8.88, 8.17], [4.27, 2.1, 8.18], [0.95, 2.71, 7.88], [0.94, 6.5, 7.99], [3.62, 0.43, 8.4], [0.9, 10.53, 8.22], [4.14, 10.84, 8.37], [4.16, 4.15, 8.26], [2.49, 4.56, 9.08], [5.13, 8.23, 9.26], [1.94, 0.64, 9.46], [5.36, 4.19, 10.1], [1.23, 4.69, 10.65], [1.28, 10.14, 10.79], [3.9, 10.46, 11.02], [3.81, 2.37, 10.9], [0.51, 8.39, 10.86], [3.97, 6.27, 10.89], [1.33, 6.69, 11.0], [1.19, 12.14, 11.09], [5.35, 0.36, 11.86], [2.12, 3.97, 12.2], [5.04, 8.65, 12.39], [2.42, 0.03, 12.73], [4.15, 0.46, 13.45], [4.26, 5.89, 13.54], [1.01, 6.25, 13.64], [0.9, 10.25, 13.68], [3.43, 4.17, 13.68], [1.01, 2.09, 13.71], [4.26, 2.44, 13.81], [4.15, 7.88, 13.9], [2.42, 8.31, 14.63], [5.04, 11.86, 14.96], [2.11, 4.41, 15.19], [5.35, 7.96, 15.52], [1.22, 8.39, 16.25], [1.33, 1.66, 16.34], [3.94, 2.01, 16.44], [3.84, 6.01, 16.47], [0.5, 12.1, 16.47], [3.94, 10.02, 16.51], [1.33, 10.37, 16.61], [1.22, 3.64, 16.7], [5.35, 4.07, 17.42], [2.11, 7.62, 17.76], [5.04, 0.17, 17.99], [2.42, 3.72, 18.32], [4.15, 4.15, 19.04], [4.26, 9.59, 19.14], [1.01, 9.94, 19.24], [0.9, 1.78, 19.27], [3.43, 7.86, 19.27], [1.01, 5.78, 19.31], [4.26, 6.14, 19.4], [4.15, 11.57, 19.5], [2.42, 12.0, 20.22], [5.04, 3.38, 20.55], [2.13, 8.09, 20.8], [5.31, 11.66, 21.09], [1.2, 12.02, 21.76], [1.3, 5.33, 21.98], [3.98, 5.74, 22.08], [3.83, 9.74, 22.14], [0.45, 3.6, 22.09], [3.94, 1.55, 22.08], [1.31, 1.89, 22.12], [1.21, 7.32, 22.29], [5.41, 7.81, 23.13], [1.95, 11.18, 23.27], [5.06, 3.83, 23.71], [2.53, 7.37, 23.84], [4.13, 7.79, 24.81], [4.29, 1.17, 24.61], [1.22, 1.15, 24.6], [1.07, 5.31, 24.8], [4.21, 11.91, 25.85], [1.11, 9.35, 24.76], [4.31, 9.71, 25.45], [4.44, 3.06, 25.42], [1.48, 2.92, 26.48], [5.12, 6.74, 26.08], [2.95, 9.84, 37.6], [4.41, 11.87, 37.74], [2.95, 11.86, 35.66], [4.41, 9.83, 35.71], [2.95, 9.83, 33.71], [4.41, 11.86, 33.7], [2.94, 11.86, 31.73], [4.42, 9.83, 31.72], [3.02, 9.82, 29.71], [4.42, 11.85, 29.75], [2.93, 11.83, 27.87], [4.35, 9.76, 27.31], [2.95, 5.78, 37.6], [4.41, 7.81, 37.74], [2.95, 7.81, 35.66], [4.41, 5.78, 35.71], [2.95, 5.78, 33.71], [4.41, 7.81, 33.7], [2.95, 7.82, 31.7], [4.44, 5.77, 31.71], [3.04, 5.75, 29.73], [4.43, 7.77, 29.67], [2.83, 7.82, 27.89], [4.43, 5.79, 27.45], [2.95, 1.73, 37.6], [4.41, 3.75, 37.74], [2.95, 3.75, 35.66], [4.41, 1.72, 35.71], [2.95, 1.72, 33.71], [4.41, 3.75, 33.7], [2.96, 3.75, 31.67], [4.41, 1.73, 31.7], [2.93, 1.71, 29.7], [4.4, 3.72, 29.64], [3.1, 3.74, 27.49], [4.41, 1.64, 27.76], [0.02, 9.84, 37.6], [1.48, 11.87, 37.74], [0.02, 11.86, 35.66], [1.48, 9.83, 35.71], [0.02, 9.83, 33.71], [1.48, 11.86, 33.7], [0.02, 11.88, 31.73], [1.47, 9.83, 31.69], [5.78, 9.81, 29.66], [1.45, 11.83, 29.76], [5.85, 11.82, 27.8], [1.48, 9.85, 27.86], [0.02, 5.78, 37.6], [1.48, 7.81, 37.74], [0.02, 7.81, 35.66], [1.48, 5.78, 35.71], [0.02, 5.78, 33.71], [1.48, 7.81, 33.7], [0.01, 7.82, 31.72], [1.48, 5.77, 31.68], [5.82, 5.72, 29.63], [1.44, 7.8, 29.77], [0.09, 7.81, 27.76], [1.58, 5.79, 27.9], [0.02, 1.73, 37.6], [1.48, 3.75, 37.74], [0.02, 3.75, 35.66], [1.48, 1.72, 35.71], [0.02, 1.72, 33.71], [1.48, 3.75, 33.7], [0.02, 3.75, 31.67], [1.48, 1.73, 31.71], [0.04, 1.72, 29.7], [1.5, 3.74, 29.66], [5.79, 3.74, 27.67], [1.49, 1.64, 27.75]], "largest_force_eV_per_A": 0.077}, "notes_on_the_results": {"warnings": ["BaZnO₂'s bare levels, and so the dipole, are those of its partly filled plane, and may be far from a real surface's. So may the line-up, where the crystals hardly bond.", "The joined cell has rearranged, moving an atom of Zn in BaZnO₂ by 1.3 Å, and another search could end elsewhere.", "The crystals have begun to react or mix, and the values include that. These atoms have lost at least half of their shortest bonds to their own crystal, and are bonded to the other: 1 O of BaZnO₂ (from Zn to Al)."]}, "run_times": ["structure search with the learned potential PET-MAD and D3 (156 atoms): 262 s on 16 vCPUs (AMD EPYC).", "r²SCAN+rVV10 potentials and edges of a bulk crystal in our DFT code (12 atoms): 10 s on 16 vCPUs (Intel Xeon).", "HSE06 band edges of a bulk crystal in our DFT code (12 atoms): 13 s on 16 vCPUs (AMD EPYC).", "r²SCAN+rVV10 relaxation of a slab in our DFT code, 3 runs (72 to 156 atoms): 75 to 809 s each on 16 vCPUs (AMD EPYC, Intel Xeon).", "r²SCAN+rVV10 single point of a slab in our DFT code (156 atoms): 355 s on 60 vCPUs (Intel Xeon).", "r²SCAN+rVV10 single point of a slab in our DFT code, 2 runs (72 to 84 atoms): 176 to 198 s each on 16 vCPUs (Intel Xeon)."]}